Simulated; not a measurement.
{"material": "amorphous Si₁₇Se₅₇.₃Te₂₅.₇", "family": "chalcogenide glasses", "design": {"Ge": 0, "As": 0, "Sb": 0, "Si": 17, "Ga": 0, "chalcogens": {"Se": 69, "Te": 31}}, "nominal_atomic_percent": {"Si": 17, "Se": 57.27, "Te": 25.73}, "method": "One small cell of this glass, which a learned potential quenched from the melt. r²SCAN-D3 in the DFT code relaxed the atoms without spin, in a cell whose volume the potential had set, and HSE06 was run on the result. A gap lies between a cell's highest filled and lowest empty levels at Γ. The gap without tail states leaves about four orbitals per hundred atoms out of each band. The formation energy is from the elements' crystals, with no correction. The quench is many orders of magnitude faster than any real melt's, and the glass has no hydrogen or pores, so a deposited film may be denser or lighter. This composition may crystallise or unmix when it is really melted. In tests r²SCAN-D3 lowered the potential's resting cells by 20 to 75 meV/atom, so the potential's structures are approximate.", "check_against_measurements": "None of these values has been checked against measurements.", "atoms_in_the_cell": {"Se": 47, "Si": 14, "Te": 21}, "shows_crystalline_order": false, "formation_energy_ev_per_atom": -0.149, "r2scan_gap_ev": 1.032, "r2scan_gap_without_tail_states_ev": 1.473, "hse06_gap_ev": 1.508, "hse06_gap_without_tail_states_ev": 2.0, "relaxation": {"converged": true, "steps": 30, "energy_change_ev": -3.094, "largest_force_left_ev_per_angstrom": 0.041}, "structure_from_the_learned_potential": {"cubic_cell_side_angstrom": 14.003, "positions_angstrom": {"Se": [[9.355, 5.155, 10.018], [12.435, 8.639, 5.854], [7.774, 13.085, 2.772], [2.156, 11.888, 9.285], [3.585, 10.686, 6.219], [6.301, 8.331, 1.017], [2.065, 13.779, 5.014], [6.194, 3.938, 8.483], [8.519, 1.868, 12.217], [4.667, 11.832, 2.915], [13.764, 5.185, 5.81], [3.524, 10.095, 10.088], [1.008, 3.494, 2.546], [7.498, 9.494, 11.329], [4.187, 5.507, 0.886], [9.549, 2.58, 7.393], [12.84, 5.643, 11.392], [5.068, 4.678, 4.919], [5.027, 2.334, 12.533], [0.989, 10.825, 3.423], [6.166, 12.089, 8.977], [1.381, 3.304, 12.942], [6.342, 12.791, 12.61], [11.311, 11.61, 4.014], [6.357, 8.922, 7.718], [13.078, 0.456, 3.2], [13.143, 2.888, 5.816], [12.244, 1.982, 11.483], [13.98, 7.402, 2.695], [11.304, 3.78, 2.648], [10.479, 9.314, 1.997], [7.279, 5.388, 12.726], [9.574, 12.246, 10.596], [2.618, 9.046, 0.433], [7.743, 5.104, 2.297], [9.568, 0.251, 1.813], [11.886, 3.051, 0.412], [3.518, 7.943, 3.65], [7.144, 2.914, 1.613], [8.183, 6.044, 6.498], [4.678, 7.276, 7.534], [1.901, 13.756, 0.862], [10.22, 12.674, 0.217], [10.322, 9.009, 8.807], [1.044, 3.604, 9.298], [9.673, 10.774, 7.308], [11.244, 9.276, 12.323]], "Si": [[10.603, 9.955, 5.405], [1.748, 8.848, 2.546], [13.103, 2.703, 3.541], [13.868, 3.604, 11.256], [13.956, 4.014, 0.587], [6.545, 0.861, 11.654], [9.664, 9.963, 10.787], [5.988, 5.516, 6.845], [8.381, 4.42, 8.093], [2.877, 11.746, 4.332], [6.397, 6.073, 0.728], [7.012, 3.181, 13.317], [7.38, 11.714, 10.881], [4.153, 7.715, 1.479]], "Te": [[1.23, 1.045, 9.012], [12.75, 12.989, 0.303], [13.771, 11.617, 12.163], [3.129, 3.441, 5.99], [6.23, 0.649, 9.146], [8.432, 2.299, 5.105], [7.769, 13.631, 5.273], [12.538, 0.594, 9.31], [0.335, 10.784, 7.79], [11.703, 5.4, 9.044], [12.061, 13.661, 5.438], [4.303, 0.061, 1.673], [11.494, 6.301, 5.379], [13.683, 6.526, 0.271], [9.84, 7.89, 13.972], [2.173, 12.994, 12.421], [8.94, 8.712, 3.955], [0.515, 8.143, 8.553], [6.019, 10.177, 5.516], [1.845, 8.39, 10.935], [4.179, 0.875, 5.922]]}}, "structure_relaxed_by_dft": {"cubic_cell_side_angstrom": 14.003, "positions_angstrom": {"Se": [[9.407, 5.232, 9.82], [12.657, 8.854, 5.371], [7.646, 13.445, 2.543], [2.228, 11.765, 9.971], [4.078, 10.868, 6.131], [6.263, 8.412, 0.897], [2.347, 13.841, 4.801], [6.152, 4.1, 8.806], [8.417, 1.906, 12.131], [4.635, 11.63, 2.586], [13.855, 5.449, 5.99], [3.777, 9.951, 10.044], [0.882, 3.502, 2.728], [7.446, 9.396, 11.115], [4.077, 5.657, 0.662], [9.312, 2.368, 7.315], [12.856, 5.597, 11.192], [4.471, 4.781, 5.334], [4.989, 2.182, 12.701], [1.064, 10.871, 3.63], [6.247, 12.075, 8.922], [1.14, 3.252, 12.996], [6.4, 12.657, 12.61], [10.602, 11.818, 4.074], [6.86, 8.995, 7.342], [13.232, 0.473, 3.581], [12.981, 3.278, 6.024], [12.213, 1.993, 10.759], [13.703, 7.872, 2.295], [11.174, 3.74, 2.831], [10.39, 9.485, 1.887], [7.199, 5.388, 12.624], [9.689, 12.067, 10.694], [2.631, 9.282, 0.392], [7.597, 5.281, 2.238], [9.699, 0.454, 1.821], [11.792, 3.126, 0.624], [3.389, 7.948, 3.544], [6.967, 3.095, 1.595], [8.025, 5.634, 6.266], [5.037, 7.54, 7.668], [1.756, 13.971, 1.203], [10.313, 13.164, 0.014], [10.56, 8.981, 8.733], [1.312, 3.661, 9.398], [9.974, 10.835, 7.308], [11.109, 8.602, 12.021]], "Si": [[10.636, 9.935, 5.329], [1.678, 9.007, 2.476], [13.001, 2.744, 3.785], [13.818, 3.534, 11.115], [13.881, 4.068, 0.748], [6.471, 0.747, 11.694], [9.655, 9.773, 10.672], [5.866, 5.507, 6.996], [8.332, 4.263, 8.088], [3.106, 11.777, 4.302], [6.292, 6.161, 0.588], [6.959, 3.224, 13.291], [7.428, 11.662, 10.825], [4.085, 7.835, 1.379]], "Te": [[1.992, 1.193, 9.373], [12.129, 11.515, 0.907], [13.752, 11.115, 12.721], [3.185, 2.977, 6.59], [5.991, 0.615, 9.221], [7.456, 2.189, 5.475], [7.676, 13.44, 5.083], [13.447, 0.037, 9.391], [0.928, 11.373, 7.841], [11.775, 5.618, 8.849], [12.076, 13.356, 5.571], [4.274, 13.884, 1.418], [11.517, 6.54, 5.364], [0.34, 6.483, 0.226], [9.908, 7.654, 0.032], [0.844, 13.635, 12.862], [9.046, 8.386, 4.124], [0.55, 8.561, 8.28], [6.33, 9.991, 5.063], [1.874, 8.349, 10.631], [4.648, 0.798, 5.677]]}}, "run_times": ["a learned potential's quench at 0.5 K/ps in LAMMPS, 4 melts to a run, 4 runs (400 atoms): 4,654 to 6,572 s each on 4 vCPUs (AMD EPYC).", "a learned potential's quench of 6 small cells in LAMMPS (82 atoms): 218 s on 4 vCPUs (AMD EPYC).", "r²SCAN-D3 relaxation, 6 runs (78 to 82 atoms): 196 to 677 s each on 16 vCPUs (Intel Xeon).", "r²SCAN-D3 single point, 6 runs (78 to 82 atoms): 14 to 26 s each on 16 vCPUs (AMD EPYC, Intel Xeon).", "HSE06 single point, 6 runs (78 to 82 atoms): 31 to 64 s each on 16 vCPUs (AMD EPYC, Intel Xeon)."]}